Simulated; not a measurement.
{"material": "P-3m1 Sb₂Te(0001) on R-3c Ga₂O₃(0001)", "family": "metals on semiconductors and insulators", "design": {"substrate": "Ga2O3 R-3c", "film": "Sb2Te", "fit": 1}, "method": "One abrupt interface between two stoichiometric slabs in vacuum, at 0 K, with the film strained to the substrate. Indices are on the axes of each space group's standard setting. Each crystal was relaxed beforehand in r²SCAN+rVV10 in VASP. The learned potential PET-MAD ranked its faces and endings, and with D3 chose the arrangement, and but for magnetic metals and some other magnets set the film's thinning and inner displacements and each slab's far face, which DFT holds as they are. r²SCAN+rVV10 in our DFT code (PAW, 480 eV, dipole correction) relaxed up to 6 Å on each side of the interface, and the same atoms of each slab alone, for up to three pairs of endings. The values are those of the pair with the highest work of separation less the cost of its two cuts, which is the potential's less what the bare slabs gain in DFT. Band edges are those of the unstrained bulk crystals in HSE06, plus any spin–orbit shift from r²SCAN in VASP, lined up by the atoms' potentials in each slab's middle, and followed to the interface along any field there.", "check_against_measurements": {"summary": "The barriers were compared with published measurements on 249 pairs, whatever face was measured and with a pair's two barriers related by its measured gap, and were 0.45 eV off for electrons and 0.53 for holes (root mean square), with the largest misses on wide gaps. Their differences between two substrates under one metal beat predicting none, though for electrons only narrowly without the gaps of over 5 eV, but those between two metals on one substrate didn't: they were 0.44 eV off against 0.38, though 70% of those measured at 0.2 eV or more had the right sign. The works were compared with those of 62 pairs, mostly from liquid drops on ceramics or glass and then raised by 28% (the median by which the solid metals' calculated surface energies exceed their liquids' measured surface tensions), and were 0.76 J/m² too high on average, most of all on nitrides, SiC and diamond, and their differences were worse than predicting none (1.04 against 0.54 J/m²). The dipole is unchecked. Where two metals' barriers were calculated to differ by 0.65 eV or more, the measured difference was typically a third of that, so a ranking of metals is the calculation's, and may not hold in real contacts. The 25 electron barriers that were calculated at 0.6 eV or less, with 1.5 eV or more for holes, were 0.5 eV too low on average. About a fifth of the library was added after this comparison: most of its magnets, ordered alloys and semimetals, every crystal of over 24 atoms, and those with Pr, Nd or a noble gas. Eleven electron barriers with those metals, seven of them Cr's, were then 0.77 eV off, or 0.43 without Cr on BN, which was 2.2 eV too low. Three more were stopped unfinished.", "properties": {"electron barrier": {"bar": "missed, with an error in a change of substrate of 0.63 eV, against a bar of 0.40 and 1.31 for predicting no change", "least_change_taken_as_resolved": "0.65 eV"}, "hole barrier": {"bar": "missed, with an error in a change of substrate of 0.80 eV, against a bar of 0.40 and 1.71 for predicting no change", "least_change_taken_as_resolved": "0.8 eV"}}, "failed": {"a barrier's change between two metals on one substrate": "an error of 0.44 eV, against a bar of 0.40 and 0.38 for predicting no change", "work of separation": "an error in a change of 1.04 J/m², against a bar of 0.45 and 0.54 for predicting no change"}}, "known_limit": "Against measurements of liquid metals on crystals with a gap, this method's works of separation did worse than predicting no change. They are those of ideal, clean faces, and can be many times the measured ones, above all on diamond, SiC and nitrides. Our DFT code often warns that a k-mesh, which is shifted off Γ, lacks the crystal's symmetry. For 107 bulk crystals with that warning, the HSE06 gaps were within 0.1 eV of VASP's. Its effect on the slabs is untested.", "warnings": ["Nothing tests how far the two crystals would react in time, or whether this interface could be grown. Other faces, endings or oxygen contents can give very different values."], "caution": "Some of these results are doubtful; see the notes after them.", "substrate": {"formula": "Ga2O3", "space_group": "R-3c", "lattice_lengths_A": [4.985, 4.985, 13.421], "face": "(0001)", "cells_in_the_ending": 1, "outer_planes_before_relaxing": "Ga, O₃ at 0.8 Å, Ga at 1.6 Å, Ga at 2.2 Å", "on_the_relaxed_bare_face": "each element's outermost atom lies at a depth of 0.0 Å for Ga and 0.1 Å for O", "hse06_gap_eV": 4.63, "r2scan_rvv10_gap_without_spin_orbit_coupling_eV": 3.53, "spin_orbit_coupling_included": true, "bare_ionisation_energy_eV": 7.95, "bare_electron_affinity_eV": 3.31}, "film": {"formula": "Sb2Te", "space_group": "P-3m1", "lattice_lengths_A": [4.316, 4.316, 17.768], "face": "(0001)", "cells_in_the_ending": 1, "outer_planes_before_relaxing": "Sb, Sb at 1.5 Å", "on_the_relaxed_bare_face": "each element's outermost atom lies at a depth of 0.0 Å for Sb and 7.9 Å for Te", "note": "The lattice lengths are the unstrained crystal's, and the bare levels the strained film's.", "bare_work_function_eV": 4.34}, "fit": "4 cells of Sb₂Te(0001) on 3 of Ga₂O₃(0001), with [1-210] along [10-10], in 64.6 Å² and 156 atoms; the film is strained by +0.0% and +0.0% in the plane and +0.1% along its normal", "values": {"electron_barrier_eV": 1.6, "hole_barrier_eV": 3.04, "work_of_separation_J_per_m2": 0.45, "shortest_distance_across_A": 2.73, "interface_dipole_eV": -0.57}, "standard_errors": {"electron_barrier_eV": 0.08, "hole_barrier_eV": 0.08, "interface_dipole_eV": 0.08}, "definitions": {"electron_barrier_eV": "The substrate's conduction edge less the Fermi level.", "hole_barrier_eV": "The Fermi level less the substrate's valence edge.", "work_of_separation_J_per_m2": "The energy to part the interface into two relaxed slabs, with the film still strained.", "shortest_distance_across_A": "The shortest distance between an atom of the substrate and one of the film.", "interface_dipole_eV": "How far joining raises the film's levels against the substrate's, from where a common vacuum level puts them.", "standard_errors": "Rough allowances for tied endings, a field in a slab, charge in r²SCAN's bands or a semimetal's gap on the k-mesh. They aren't statistical, and leave out the method's own error."}, "search": ["the learned potential PET-MAD, with D3's dispersion, relaxed 32 placings of 2 pairs of endings, and has a work of separation of 0.50 J/m² for this one", "Ga₂O₃ ends, before relaxing and in one cell of its face, in Ga, O₃ at 0.8 Å, Ga at 1.6 Å, Ga at 2.2 Å", "Sb₂Te ends, before relaxing and in one cell of its face, in Sb, Sb at 1.5 Å"], "other_endings": ["in the same DFT with Sb₂Te ending in Te, Sb at 1.7 Å, which ranks 0.04 J/m² behind: electron barrier 2.00 eV, hole barrier 2.63 eV, dipole −0.91 eV and work of separation 0.42 J/m², with a bare work function of 4.41 eV for Sb₂Te and Te–Ga nearest across (its joined cell's furthest atom, of Ga, moved 0.79 Å)"], "bonding": "shortest distance across 2.73 Å (Sb–Ga, the film's atom first); contacts within 1.17 times their covalent radii and 0.7 Å of both atoms' shortest: Sb–Ga 1.5 per nm² at 2.73 Å", "structure": {"cell_A": [[0.0, 8.635, 0.0], [-7.478, -4.318, 0.0], [0.0, 0.0, 48.0]], "symbols": "Ga O O O Ga Ga O O O Ga Ga O O O Ga Ga O O O Ga Ga O O O Ga Ga O O O Ga Ga O O O Ga Ga O O O Ga Ga O O O Ga Ga O O O Ga Ga O O O Ga Ga O O O Ga Ga O O O Ga Ga O O O Ga Ga O O O Ga Ga O O O Ga Ga O O O Ga Ga O O O Ga Ga O O O Ga Ga O O O Ga Ga O O O Ga Ga O O O Ga Ga O O O Ga Ga O O O Ga Te Sb Te Sb Te Sb Sb Sb Sb Te Sb Te Sb Te Sb Sb Sb Sb Te Sb Te Sb Te Sb Sb Sb Sb Te Sb Te Sb Te Sb Sb Sb Sb", "substrate_atoms": 120, "positions_from_the_learned_potential_A": [[-4.99, 2.88, 7.02], [-3.22, 2.94, 7.15], [-5.92, 4.38, 7.15], [-0.83, 1.32, 7.15], [-2.49, 1.44, 8.04], [-2.49, 4.32, 8.4], [-1.73, 2.78, 9.39], [-4.03, 1.43, 9.39], [-1.72, 0.11, 9.39], [-4.99, 2.88, 10.25], [-2.49, 1.44, 10.81], [-5.74, 1.57, 11.64], [-3.47, 2.88, 11.64], [-5.74, 4.19, 11.64], [-2.49, 4.32, 12.47], [-4.99, 2.88, 13.06], [-4.23, 1.31, 13.88], [-4.01, 4.32, 13.88], [-1.74, 3.01, 13.88], [-2.49, 1.44, 14.7], [-2.49, 4.32, 15.29], [-3.25, 0.13, 16.12], [-0.98, 1.44, 16.12], [-3.25, 2.75, 16.12], [-4.99, 2.88, 16.94], [-2.49, 1.44, 17.53], [-4.22, 4.19, 18.35], [-6.5, 2.88, 18.35], [-4.23, 1.57, 18.35], [-2.5, 4.32, 19.18], [-4.98, 2.88, 19.74], [-3.27, 2.97, 20.63], [-5.92, 4.31, 20.64], [-0.77, 1.35, 20.62], [-2.5, 1.42, 21.6], [-2.5, 4.34, 21.95], [-1.77, 2.82, 22.84], [-4.05, 1.37, 22.89], [-1.68, 0.12, 22.83], [-4.99, 2.88, 22.89], [-0.0, 2.88, 7.02], [-5.71, -1.38, 7.15], [-0.94, 4.38, 7.15], [-3.32, 5.63, 7.15], [-4.99, 5.76, 8.04], [-4.99, 0.0, 8.4], [-4.22, -1.54, 9.39], [-6.53, -2.88, 9.39], [-4.21, 4.42, 9.39], [-0.0, 2.88, 10.25], [-4.99, -2.88, 10.81], [-0.76, 1.57, 11.64], [-5.97, -1.44, 11.64], [-0.76, 4.19, 11.64], [-4.99, -0.0, 12.47], [-0.0, 2.88, 13.06], [-6.72, -3.01, 13.88], [-6.5, -0.0, 13.88], [-4.23, -1.31, 13.88], [-4.99, 5.76, 14.7], [-4.99, -0.0, 15.29], [-5.74, 4.45, 16.12], [-3.47, 5.76, 16.12], [-5.74, -1.57, 16.12], [-0.0, 2.88, 16.94], [-4.99, 5.76, 17.53], [-6.71, -0.13, 18.36], [-1.52, 2.89, 18.36], [-6.73, -2.76, 18.36], [-4.98, 0.0, 19.18], [-7.48, -1.44, 19.72], [-5.77, -1.34, 20.62], [-0.94, 4.31, 20.62], [-3.27, 5.63, 20.59], [-4.97, 5.76, 21.6], [-4.96, -0.01, 21.95], [-4.25, -1.51, 22.83], [-6.54, -2.95, 22.84], [-4.15, 4.45, 22.89], [-7.48, -1.44, 22.8], [-2.49, 7.2, 7.02], [-0.73, 7.26, 7.15], [-3.43, 0.06, 7.15], [-5.82, 1.32, 7.15], [-0.0, 5.76, 8.04], [-0.0, 0.0, 8.4], [-6.71, 2.78, 9.39], [-1.54, 5.75, 9.39], [-6.7, 0.11, 9.39], [-2.49, -1.44, 10.25], [-0.0, 5.76, 10.81], [-3.25, 5.89, 11.64], [-0.98, 7.2, 11.64], [-3.25, -0.13, 11.64], [-0.0, 8.64, 12.47], [-2.49, 7.2, 13.06], [-1.74, 5.63, 13.88], [-1.51, -0.0, 13.88], [-6.72, 3.01, 13.88], [-0.0, 5.76, 14.7], [-0.0, 8.64, 15.29], [-0.76, 4.45, 16.12], [-5.97, 1.44, 16.12], [-0.76, 7.07, 16.12], [-2.49, 7.2, 16.94], [-0.0, 5.76, 17.53], [-1.73, -0.13, 18.36], [-4.01, -1.44, 18.36], [-1.74, 5.88, 18.36], [-0.0, 8.63, 19.18], [-2.49, 7.2, 19.76], [-0.75, 7.3, 20.59], [-3.46, 0.01, 20.59], [-5.75, 1.35, 20.64], [-0.01, 5.77, 21.59], [-0.02, 8.62, 21.95], [-6.76, 2.82, 22.89], [-1.55, 5.71, 22.83], [-6.64, 0.12, 22.84], [-2.49, 7.19, 23.27], [-3.72, 5.01, 40.98], [-1.23, 5.01, 39.31], [-2.48, 2.85, 37.34], [-3.72, 5.01, 35.42], [-1.23, 5.0, 33.73], [-2.47, 2.85, 31.17], [-3.72, 5.01, 29.66], [-1.19, 4.94, 27.32], [-2.51, 2.83, 25.76], [-7.46, -1.47, 40.98], [-4.96, -1.47, 39.31], [-6.21, 5.0, 37.34], [-7.46, -1.47, 35.42], [-4.97, -1.47, 33.73], [-6.21, 5.0, 31.17], [-7.46, -1.47, 29.67], [-5.03, -1.46, 27.32], [-6.18, 4.98, 25.76], [-3.72, 0.69, 40.98], [-1.23, 0.69, 39.31], [-2.48, 7.16, 37.34], [-3.72, 0.69, 35.42], [-1.23, 0.69, 33.73], [-2.47, 7.16, 31.17], [-3.72, 0.69, 29.66], [-1.18, 0.74, 27.32], [-2.47, 7.16, 26.01], [-7.46, 2.85, 40.98], [-4.96, 2.85, 39.31], [-6.21, 0.69, 37.34], [-7.46, 2.85, 35.42], [-4.97, 2.84, 33.73], [-6.21, 0.69, 31.17], [-7.46, 2.85, 29.66], [-4.96, 2.85, 27.37], [-6.19, 0.73, 25.76]], "relaxed_positions_A": [[-4.99, 2.88, 7.02], [-3.22, 2.94, 7.15], [-5.92, 4.38, 7.15], [-0.83, 1.32, 7.15], [-2.49, 1.44, 8.04], [-2.49, 4.32, 8.4], [-1.73, 2.78, 9.39], [-4.03, 1.43, 9.39], [-1.72, 0.11, 9.39], [-4.99, 2.88, 10.25], [-2.49, 1.44, 10.81], [-5.74, 1.57, 11.64], [-3.47, 2.88, 11.64], [-5.74, 4.19, 11.64], [-2.49, 4.32, 12.47], [-4.99, 2.88, 13.06], [-4.23, 1.31, 13.88], [-4.01, 4.32, 13.88], [-1.74, 3.01, 13.88], [-2.49, 1.44, 14.7], [-2.49, 4.32, 15.29], [-3.25, 0.13, 16.12], [-0.98, 1.44, 16.12], [-3.25, 2.75, 16.12], [-4.99, 2.88, 16.94], [-2.49, 1.44, 17.53], [-4.23, 4.18, 18.35], [-6.5, 2.88, 18.34], [-4.23, 1.57, 18.34], [-2.5, 4.32, 19.18], [-4.99, 2.88, 19.73], [-3.27, 2.98, 20.62], [-5.92, 4.32, 20.62], [-0.77, 1.34, 20.61], [-2.5, 1.42, 21.59], [-2.5, 4.35, 21.94], [-1.77, 2.82, 22.82], [-4.05, 1.37, 22.87], [-1.68, 0.11, 22.81], [-4.99, 2.88, 22.9], [-0.0, 2.88, 7.02], [-5.71, -1.38, 7.15], [-0.94, 4.38, 7.15], [-3.32, 5.63, 7.15], [-4.99, 5.76, 8.04], [-4.99, 0.0, 8.4], [-4.22, -1.54, 9.39], [-6.53, -2.88, 9.39], [-4.21, 4.42, 9.39], [-0.0, 2.88, 10.25], [-4.99, -2.88, 10.81], [-0.76, 1.57, 11.64], [-5.97, -1.44, 11.64], [-0.76, 4.19, 11.64], [-4.99, 0.0, 12.47], [0.0, 2.88, 13.06], [-6.72, -3.01, 13.88], [-6.5, 0.0, 13.88], [-4.23, -1.31, 13.88], [-4.99, 5.76, 14.7], [-4.99, 0.0, 15.29], [-5.74, 4.45, 16.12], [-3.47, 5.76, 16.12], [-5.74, -1.57, 16.12], [0.0, 2.88, 16.94], [-4.99, 5.76, 17.53], [-6.71, -0.13, 18.35], [-1.52, 2.89, 18.35], [-6.73, -2.76, 18.35], [-4.98, 0.0, 19.18], [-7.48, -1.44, 19.72], [-5.77, -1.34, 20.61], [-0.94, 4.31, 20.6], [-3.27, 5.63, 20.57], [-4.97, 5.76, 21.59], [-4.96, -0.01, 21.94], [-4.24, -1.51, 22.81], [-6.54, -2.95, 22.82], [-4.15, 4.45, 22.86], [-7.48, -1.44, 22.81], [-2.49, 7.2, 7.02], [-0.73, 7.26, 7.15], [-3.43, 0.06, 7.15], [-5.82, 1.32, 7.15], [-0.0, 5.76, 8.04], [-0.0, 0.0, 8.4], [-6.71, 2.78, 9.39], [-1.54, 5.75, 9.39], [-6.7, 0.11, 9.39], [-2.49, -1.44, 10.25], [-0.0, 5.76, 10.81], [-3.25, 5.89, 11.64], [-0.98, 7.2, 11.64], [-3.25, -0.13, 11.64], [0.0, 8.64, 12.47], [-2.49, 7.2, 13.06], [-1.74, 5.63, 13.88], [-1.51, 0.0, 13.88], [-6.72, 3.01, 13.88], [0.0, 5.76, 14.7], [0.0, 8.64, 15.29], [-0.76, 4.45, 16.12], [-5.97, 1.44, 16.12], [-0.76, 7.07, 16.12], [-2.49, 7.2, 16.94], [0.0, 5.76, 17.53], [-1.73, -0.13, 18.35], [-4.01, -1.44, 18.35], [-1.74, 5.88, 18.35], [-0.0, 8.63, 19.18], [-2.49, 7.2, 19.77], [-0.75, 7.3, 20.57], [-3.46, 0.02, 20.57], [-5.76, 1.34, 20.61], [-0.01, 5.77, 21.59], [-0.02, 8.62, 21.94], [-6.76, 2.82, 22.87], [-1.56, 5.72, 22.81], [-6.64, 0.12, 22.81], [-2.49, 7.19, 23.31], [-3.7, 5.06, 41.08], [-1.2, 5.06, 39.4], [-2.45, 2.9, 37.44], [-3.7, 5.06, 35.52], [-1.2, 5.05, 33.83], [-2.45, 2.9, 31.27], [-3.7, 5.05, 29.74], [-1.22, 4.9, 27.37], [-2.54, 2.8, 25.82], [-7.43, -1.42, 41.08], [-4.94, -1.41, 39.4], [-6.19, 5.06, 37.44], [-7.44, -1.42, 35.52], [-4.94, -1.42, 33.83], [-6.19, 5.06, 31.27], [-7.44, -1.42, 29.77], [-5.07, -1.5, 27.37], [-6.22, 4.94, 25.82], [-3.7, 0.74, 41.08], [-1.2, 0.74, 39.4], [-2.45, 7.21, 37.44], [-3.7, 0.74, 35.52], [-1.2, 0.74, 33.83], [-2.45, 7.21, 31.27], [-3.69, 0.73, 29.75], [-1.22, 0.7, 27.37], [-2.51, 7.12, 26.03], [-7.43, 2.9, 41.08], [-4.94, 2.9, 39.4], [-6.19, 0.74, 37.44], [-7.44, 2.9, 35.52], [-4.94, 2.9, 33.83], [-6.19, 0.74, 31.27], [-7.44, 2.9, 29.75], [-4.99, 2.81, 27.44], [-6.22, 0.69, 25.82]], "largest_force_eV_per_A": 0.071}, "notes_on_the_results": {"warnings": ["Sb₂Te has few states at its Fermi level, which its faces, strain or doping can therefore move, and it's calculated without spin–orbit coupling. On this k-mesh its slab shows a gap of 0.17 eV, within which that level is unsure, and the standard errors allow half of it."]}, "run_times": ["structure search with the learned potential PET-MAD and D3 (156 atoms): 335 s on 16 vCPUs (Intel Xeon).", "r²SCAN+rVV10 potentials and edges of a bulk crystal in our DFT code (10 atoms): 5 s on 16 vCPUs (AMD EPYC).", "HSE06 band edges of a bulk crystal in our DFT code (10 atoms): 7 s on 16 vCPUs (AMD EPYC).", "r²SCAN+rVV10 relaxation of a slab in our DFT code, 5 runs (36 to 156 atoms): 19 to 515 s each on 16 vCPUs (AMD EPYC, Intel Xeon).", "r²SCAN+rVV10 single point of a slab in our DFT code, 2 runs (156 atoms): 685 to 692 s each on 60 vCPUs (Intel Xeon).", "r²SCAN+rVV10 single point of a slab in our DFT code, 3 runs (36 to 120 atoms): 32 to 213 s each on 16 vCPUs (AMD EPYC)."]}